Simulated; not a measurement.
{"formula": "ZrTiNi", "space_group": "Pnma", "property": "plasma frequency and Fermi velocity", "method": {"name": "r²SCAN", "program": "The DFT code and BoltzTraP2 26.3.1", "known_error": "In our tests on 28 metals, its plasma frequencies missed the measured ones by 13% in the median and were mostly too high, most of all in the magnets Fe and FeSn, at 1.7 and 2.6 times the measured."}, "notes": ["BoltzTraP2 interpolated the bands from 463 irreducible k-points. The sums over the Fermi surface are at 300 K, without spin–orbit coupling. The plasma frequency is Drude's, unscreened. All electrons are taken to have one mean free path λ, which isn't calculated. Correlations that make electrons heavier are left out."], "values": {"plasma_frequency_eV": 2.59, "rms_fermi_velocity_1e5_m_per_s": 2.25, "resistivity_times_mean_free_path_1e-16_ohm_m2": 18.7, "lowest_plasma_frequency_eV": 2.45, "highest_plasma_frequency_eV": 2.81, "resistivity_times_mean_free_path_along_best_axis_1e-16_ohm_m2": 14.4, "resistivity_times_mean_free_path_along_worst_axis_1e-16_ohm_m2": 22.1}, "structure": {"cell": {"a": 6.867, "b": 4.168, "c": 7.057}, "sites": [["Zr", "4c", 0.0314, 0.25, 0.1674], ["Ti", "4c", 0.1437, 0.25, 0.5829], ["Ni", "4c", 0.2887, 0.25, 0.9025]], "relaxed_in": "r²SCAN", "starting_structure": "a guess, made by putting other elements into another crystal's structure, and relaxing or resizing it with learned potentials"}, "ground_state": {"method": "r²SCAN", "program": "dft", "energy_above_hull_meV_per_atom": 0, "magnetic_order": "none"}, "notes_on_the_results": {"notes": ["The plasma frequency is 2.81 eV along b, 2.49 along a and 2.45 along c, with a root mean square of 2.59. On their own k-mesh, these sums have 0.86 states per eV and atom at the Fermi level.", "The resistivity times λ is 14.4 × 10⁻¹⁶ Ω m² along b, 21.8 along c and 22.1 along a, with a harmonic mean of 18.7."]}, "run_times": {"this_property": ["r²SCAN single point with band energies, 5 runs (12 atoms, 224 k-points): from 11 s (bands at 72 k-points) to 24 s (bands at 463 k-points) on 16 vCPUs (AMD EPYC), summing to 96 s.", "BoltzTraP2, band interpolation and Boltzmann transport, 3 runs (12 atoms, 10 bands): from 3 s (72 irreducible k-points) to 4 s (463 irreducible k-points) on 4 vCPUs (AMD EPYC), summing to 11 s.", "Together these used 26 vCPU-minutes."]}}